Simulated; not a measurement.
{"material": "P6₃/mmc GaS(0001) on R-3m RbSmS₂(0001)", "family": "junctions of semiconductors and insulators", "design": {"substrate": "RbSmS2", "film": "GaS", "fit": 1}, "method": "One abrupt interface between two stoichiometric slabs in vacuum, at 0 K, with the film strained to the substrate. Indices are on the axes of each space group's standard setting. Each crystal was relaxed beforehand in r²SCAN+rVV10 in VASP. The learned potential PET-MAD ranked its faces and endings, and with D3 chose the arrangement, and but for magnetic metals and some other magnets set the film's thinning and inner displacements and each slab's far face, which DFT holds as they are. r²SCAN+rVV10 in our DFT code (PAW, 480 eV, dipole correction) relaxed up to 6 Å on each side of the interface, and the same atoms of each slab alone, for up to three pairs of endings. The values are those of the pair with the highest work of separation less the cost of its two cuts, which is the potential's less what the bare slabs gain in DFT. Band edges are those of the unstrained bulk crystals in HSE06, plus any spin–orbit shift from r²SCAN in VASP, lined up by the atoms' potentials in each slab's middle, and followed to the interface along any field there.", "check_against_measurements": {"summary": "The valence offsets were compared with published measurements on 103 pairs, whatever face was measured, and the conduction offsets on 40, many of them derived from measured gaps. They were 0.91 and 0.93 eV off (root mean square). Half of the valence offsets were within 0.38 eV, but 19 missed by over 1 eV, and the worst by 3.9 eV. Sorted afterwards, those with a face that is said to be made neutral by a partly filled plane, or with a warning of a field, did no better than predicting no change, and those with a gap of over 6 eV were about 1.2 eV off. The work and the dipole are unchecked. About a fifth of the library was added after this comparison: most of its magnets, ordered alloys and semimetals, every crystal of over 24 atoms, and those with Pr, Nd or a noble gas.", "properties": {"valence offset": {"bar": "missed, with a mean error in a change of 0.92 eV, against a bar of 0.35 and 1.76 for predicting no change", "least_change_taken_as_resolved": "0.95 eV"}, "conduction offset": {"bar": "missed, with a mean error in a change of 0.70 eV, against a bar of 0.35 and 1.42 for predicting no change", "least_change_taken_as_resolved": "0.95 eV"}}}, "known_limit": "Where our DFT code holds a lanthanide's 4f shell in the core, it uses pslibrary's PAW files with an added f projector. That projector was set by agreement with VASP, so a repeat in VASP isn't wholly independent.", "warnings": ["The 4f electrons of Sm are held in the core, as for a trivalent atom, by pslibrary's PAW files with an added f projector that was set by agreement with VASP.", "Nothing tests how far the two crystals would react in time, or whether this interface could be grown. Other faces, endings or oxygen contents can give very different values."], "caution": "Some of these results are doubtful; see the notes after them.", "substrate": {"formula": "RbSmS2", "space_group": "R-3m", "lattice_lengths_A": [4.138, 4.138, 22.897], "face": "(0001)", "cells_in_the_ending": 2, "outer_planes_before_relaxing": "Rb, S₂ at 2.3 Å", "on_the_relaxed_bare_face": "each element's outermost atom lies at a depth of 0.0 Å for Rb, 2.0 Å for S and 3.5 Å for Sm", "hse06_gap_eV": 3.09, "r2scan_rvv10_gap_without_spin_orbit_coupling_eV": 2.55, "spin_orbit_coupling_included": true, "bare_ionisation_energy_eV": 2.3, "bare_electron_affinity_eV": -0.79}, "film": {"formula": "GaS", "space_group": "P6_3/mmc", "lattice_lengths_A": [3.578, 3.578, 15.471], "face": "(0001)", "cells_in_the_ending": 1, "outer_planes_before_relaxing": "S, Ga at 1.1 Å", "on_the_relaxed_bare_face": "each element's outermost atom lies at a depth of 0.0 Å for S and 1.1 Å for Ga", "note": "The lattice lengths are the unstrained crystal's, and the bare levels the strained film's.", "hse06_gap_eV": 2.28, "r2scan_rvv10_gap_without_spin_orbit_coupling_eV": 1.82, "spin_orbit_coupling_included": true, "bare_ionisation_energy_eV": 6.08, "bare_electron_affinity_eV": 3.8}, "fit": "8 cells of GaS(0001) on 6 of RbSmS₂(0001), with [11-20] along [1-100], in 89.0 Å² and 168 atoms; the film is strained by +0.1% and +0.1% in the plane and +0.2% along its normal", "values": {"valence_offset_eV": -1.88, "conduction_offset_eV": -2.69, "work_of_separation_J_per_m2": 0.18, "shortest_distance_across_A": 3.34, "interface_dipole_eV": 1.9, "alignment": "staggered (type II), with the lower conduction edge in GaS and the higher valence edge in RbSmS₂"}, "standard_errors": {"valence_offset_eV": 0.2, "conduction_offset_eV": 0.2, "interface_dipole_eV": 0.2}, "definitions": {"valence_offset_eV": "The film's valence edge less the substrate's.", "conduction_offset_eV": "The film's conduction edge less the substrate's.", "work_of_separation_J_per_m2": "The energy to part the interface into two relaxed slabs, with the film still strained.", "shortest_distance_across_A": "The shortest distance between an atom of the substrate and one of the film.", "interface_dipole_eV": "How far joining raises the film's levels against the substrate's, from where a common vacuum level puts them.", "standard_errors": "Rough allowances for tied endings, a field in a slab, charge in r²SCAN's bands or a semimetal's gap on the k-mesh. They aren't statistical, and leave out the method's own error."}, "search": ["the learned potential PET-MAD, with D3's dispersion, relaxed 32 placings, and has a work of separation of 0.39 J/m² for this one", "RbSmS₂(0001) is made neutral by a partly filled outer plane, and ends, before relaxing and in 2 cells of its face, in Rb, S₂ at 2.3 Å", "GaS ends, before relaxing and in one cell of its face, in S, Ga at 1.1 Å", "the potential has no spin, and was given Y in place of Sm"], "other_endings": [], "bonding": "shortest distance across 3.34 Å (S–Rb, the film's atom first); contacts within 1.17 times their covalent radii and 0.7 Å of both atoms' shortest: S–Rb 4.5 per nm² at 3.34–3.74 Å", "structure": {"cell_A": [[-6.207, -3.584, 0.0], [6.207, -10.752, 0.0], [0.0, 0.0, 60.48]], "symbols": "Rb S S Sm Sm S S Rb Rb S S Sm Sm S S Rb Rb S S Sm Sm S S Rb Rb S S Sm Sm S S Rb Rb S S Sm Sm S S Rb Rb S S Sm Sm S S Rb Rb S S Sm Sm S S Rb Rb S S Sm Sm S S Rb Rb S S Sm Sm S S Rb S Ga Ga S S Ga Ga S S Ga Ga S S Ga Ga S S Ga Ga S S Ga Ga S S Ga Ga S S Ga Ga S S Ga Ga S S Ga Ga S S Ga Ga S S Ga Ga S S Ga Ga S S Ga Ga S S Ga Ga S S Ga Ga S S Ga Ga S S Ga Ga S S Ga Ga S S Ga Ga S S Ga Ga S S Ga Ga S S Ga Ga S S Ga Ga S", "substrate_atoms": 72, "positions_from_the_learned_potential_A": [[-0.03, -7.19, 7.64], [-2.06, -8.36, 9.69], [-0.02, -4.79, 9.66], [2.08, -5.97, 11.08], [-2.1, -5.99, 11.13], [0.01, -7.16, 12.56], [2.05, -3.59, 12.55], [0.0, -4.78, 14.85], [-2.07, -8.36, 14.85], [-2.07, -5.97, 17.16], [2.07, -5.97, 17.16], [-4.14, -7.17, 18.67], [0.0, -7.17, 18.67], [0.0, -4.78, 20.17], [-2.07, -8.36, 20.17], [2.07, -5.97, 22.48], [-2.07, -5.97, 22.48], [-0.01, -7.17, 24.7], [-4.12, -7.16, 24.7], [-2.09, -8.37, 26.23], [0.02, -4.77, 26.16], [2.06, -5.97, 27.57], [-2.06, -5.96, 27.61], [0.05, -7.09, 29.7], [-2.1, -3.6, 7.64], [-4.13, -4.77, 9.69], [4.12, -11.96, 9.66], [0.01, -2.38, 11.08], [2.04, -13.15, 11.13], [-2.06, -3.57, 12.56], [6.19, -10.76, 12.55], [-2.07, -1.19, 14.85], [-4.14, -4.78, 14.85], [-4.14, -2.39, 17.16], [-0.0, -2.39, 17.16], [-6.21, -3.58, 18.67], [-2.07, -3.58, 18.67], [-2.07, -1.19, 20.17], [-4.14, -4.78, 20.17], [0.0, -2.39, 22.48], [-4.14, -2.39, 22.48], [-2.08, -3.59, 24.7], [0.01, -14.32, 24.71], [-4.16, -4.79, 26.23], [4.15, -11.93, 26.18], [-0.0, -2.39, 27.57], [-4.12, -2.39, 27.6], [-1.99, -3.59, 29.7], [2.04, -10.77, 7.64], [0.01, -11.94, 9.69], [2.05, -8.37, 9.66], [4.15, -9.55, 11.08], [-0.03, -9.57, 11.13], [2.08, -10.74, 12.56], [4.12, -7.18, 12.55], [2.07, -8.36, 14.85], [0.0, -11.95, 14.85], [-0.0, -9.56, 17.16], [4.14, -9.56, 17.16], [-2.07, -10.75, 18.67], [2.07, -10.75, 18.67], [2.07, -8.36, 20.17], [0.0, -11.95, 20.17], [4.14, -9.56, 22.48], [0.0, -9.56, 22.48], [2.05, -10.76, 24.7], [-2.06, -10.75, 24.71], [-0.03, -11.97, 26.24], [2.09, -8.36, 26.18], [4.11, -9.57, 27.61], [0.0, -9.53, 27.6], [1.96, -10.81, 29.73], [3.2, -6.53, 52.84], [2.17, -8.33, 51.76], [2.17, -8.33, 49.32], [3.2, -6.53, 48.25], [2.17, -8.33, 45.08], [3.2, -6.54, 44.01], [3.2, -6.53, 41.57], [2.17, -8.33, 40.5], [3.2, -6.54, 37.33], [2.17, -8.33, 36.28], [2.19, -8.3, 33.83], [3.19, -6.54, 32.66], [-3.01, -6.53, 52.84], [2.17, -4.74, 51.76], [2.17, -4.74, 49.32], [-3.01, -6.53, 48.25], [2.17, -4.74, 45.08], [-3.01, -6.54, 44.01], [-3.01, -6.53, 41.57], [2.17, -4.74, 40.5], [-3.01, -6.54, 37.33], [2.17, -4.74, 36.26], [2.19, -4.75, 33.78], [-2.99, -6.53, 32.66], [0.1, -8.33, 52.84], [-0.94, -10.12, 51.76], [-0.94, -10.12, 49.32], [0.1, -8.33, 48.25], [-0.94, -10.12, 45.08], [0.1, -8.33, 44.01], [0.1, -8.33, 41.57], [-0.94, -10.12, 40.5], [0.1, -8.33, 37.33], [-0.94, -10.12, 36.27], [-0.97, -10.16, 33.82], [0.1, -8.35, 32.79], [0.1, -4.74, 52.84], [-0.94, -6.54, 51.76], [-0.94, -6.53, 49.32], [0.1, -4.74, 48.25], [-0.94, -6.54, 45.08], [0.1, -4.74, 44.01], [0.1, -4.74, 41.57], [-0.94, -6.53, 40.5], [0.1, -4.74, 37.33], [-0.94, -6.54, 36.28], [-0.96, -6.53, 33.83], [0.09, -4.75, 32.72], [0.1, -1.16, 52.84], [-0.94, -2.95, 51.76], [-0.94, -2.95, 49.32], [0.1, -1.16, 48.25], [-0.94, -2.95, 45.08], [0.1, -1.16, 44.01], [0.1, -1.16, 41.57], [-0.94, -2.95, 40.5], [0.1, -1.16, 37.33], [-0.93, -2.95, 36.28], [-0.92, -2.94, 33.83], [0.1, -1.18, 32.66], [0.1, -11.91, 52.84], [5.27, -10.12, 51.76], [5.27, -10.12, 49.32], [0.1, -11.91, 48.25], [5.27, -10.12, 45.08], [0.1, -11.91, 44.01], [0.1, -11.91, 41.57], [5.27, -10.12, 40.5], [0.1, -11.91, 37.33], [5.27, -10.12, 36.26], [5.31, -10.14, 33.81], [0.11, -11.91, 32.71], [-3.01, -2.95, 52.84], [-4.04, -4.74, 51.76], [-4.04, -4.74, 49.32], [-3.01, -2.95, 48.25], [-4.04, -4.74, 45.08], [-3.01, -2.95, 44.01], [-3.01, -2.95, 41.57], [-4.04, -4.74, 40.5], [-3.01, -2.95, 37.33], [-4.04, -4.75, 36.26], [-4.06, -4.78, 33.8], [-3.02, -2.94, 32.79], [3.2, -10.12, 52.84], [2.17, -11.91, 51.76], [2.17, -11.91, 49.32], [3.2, -10.12, 48.25], [2.17, -11.91, 45.08], [3.2, -10.12, 44.01], [3.2, -10.12, 41.57], [2.17, -11.91, 40.5], [3.2, -10.12, 37.33], [2.16, -11.91, 36.29], [2.15, -11.88, 33.85], [3.22, -10.11, 32.75]], "relaxed_positions_A": [[-0.03, -7.19, 7.64], [-2.06, -8.36, 9.69], [-0.02, -4.79, 9.66], [2.08, -5.97, 11.08], [-2.1, -5.99, 11.13], [0.01, -7.16, 12.56], [2.05, -3.59, 12.55], [0.0, -4.78, 14.85], [-2.07, -8.36, 14.85], [-2.07, -5.97, 17.16], [2.07, -5.97, 17.16], [-4.14, -7.17, 18.67], [0.0, -7.17, 18.67], [0.0, -4.78, 20.17], [-2.07, -8.36, 20.17], [2.07, -5.97, 22.48], [-2.07, -5.97, 22.48], [-0.01, -7.18, 24.74], [-4.12, -7.15, 24.74], [-2.08, -8.37, 26.28], [0.02, -4.77, 26.21], [2.06, -5.97, 27.71], [-2.05, -5.96, 27.73], [0.03, -7.08, 29.75], [-2.1, -3.6, 7.64], [-4.13, -4.77, 9.69], [4.12, -11.96, 9.66], [0.01, -2.38, 11.08], [2.04, -13.15, 11.13], [-2.06, -3.57, 12.56], [6.19, -10.76, 12.55], [-2.07, -1.19, 14.85], [-4.14, -4.78, 14.85], [-4.14, -2.39, 17.16], [0.0, -2.39, 17.16], [-6.21, -3.58, 18.67], [-2.07, -3.58, 18.67], [-2.07, -1.19, 20.17], [-4.14, -4.78, 20.17], [0.0, -2.39, 22.48], [-4.14, -2.39, 22.48], [-2.09, -3.58, 24.74], [0.01, -14.32, 24.76], [-4.15, -4.79, 26.28], [4.15, -11.93, 26.25], [0.0, -2.4, 27.71], [-4.12, -2.4, 27.76], [-1.98, -3.6, 29.75], [2.04, -10.77, 7.64], [0.01, -11.94, 9.69], [2.05, -8.37, 9.66], [4.15, -9.55, 11.08], [-0.03, -9.57, 11.13], [2.08, -10.74, 12.56], [4.12, -7.18, 12.55], [2.07, -8.36, 14.85], [0.0, -11.95, 14.85], [0.0, -9.56, 17.16], [4.14, -9.56, 17.16], [-2.07, -10.75, 18.67], [2.07, -10.75, 18.67], [2.07, -8.36, 20.17], [0.0, -11.95, 20.17], [4.14, -9.56, 22.48], [0.0, -9.56, 22.48], [2.05, -10.76, 24.76], [-2.05, -10.75, 24.76], [-0.03, -11.96, 26.31], [2.09, -8.36, 26.24], [4.11, -9.57, 27.75], [0.0, -9.53, 27.76], [2.0, -10.79, 29.78], [3.2, -6.54, 52.89], [2.17, -8.33, 51.81], [2.17, -8.33, 49.37], [3.2, -6.54, 48.3], [2.16, -8.33, 45.13], [3.2, -6.54, 44.06], [3.2, -6.54, 41.62], [2.17, -8.33, 40.55], [3.2, -6.54, 37.38], [2.17, -8.33, 36.32], [2.18, -8.31, 33.9], [3.19, -6.54, 32.77], [-3.01, -6.54, 52.89], [2.17, -4.75, 51.81], [2.17, -4.75, 49.37], [-3.01, -6.54, 48.3], [2.16, -4.75, 45.13], [-3.01, -6.54, 44.06], [-3.01, -6.54, 41.62], [2.17, -4.75, 40.55], [-3.01, -6.54, 37.38], [2.16, -4.75, 36.3], [2.18, -4.75, 33.85], [-3.0, -6.54, 32.77], [0.1, -8.33, 52.89], [-0.94, -10.12, 51.81], [-0.94, -10.12, 49.37], [0.1, -8.33, 48.3], [-0.94, -10.13, 45.13], [0.09, -8.33, 44.06], [0.1, -8.33, 41.62], [-0.94, -10.12, 40.55], [0.09, -8.33, 37.38], [-0.94, -10.13, 36.31], [-0.96, -10.15, 33.88], [0.1, -8.35, 32.85], [0.1, -4.75, 52.89], [-0.94, -6.54, 51.81], [-0.94, -6.54, 49.37], [0.1, -4.75, 48.3], [-0.94, -6.54, 45.13], [0.09, -4.75, 44.06], [0.1, -4.75, 41.62], [-0.94, -6.54, 40.55], [0.09, -4.75, 37.38], [-0.94, -6.54, 36.32], [-0.96, -6.53, 33.89], [0.09, -4.75, 32.79], [0.1, -1.16, 52.89], [-0.94, -2.96, 51.81], [-0.94, -2.96, 49.37], [0.1, -1.16, 48.3], [-0.94, -2.96, 45.13], [0.09, -1.17, 44.06], [0.1, -1.16, 41.62], [-0.94, -2.95, 40.55], [0.09, -1.17, 37.38], [-0.94, -2.96, 36.32], [-0.93, -2.95, 33.89], [0.09, -1.17, 32.77], [0.1, -11.92, 52.89], [5.27, -10.12, 51.81], [5.27, -10.12, 49.37], [0.1, -11.92, 48.3], [5.27, -10.13, 45.13], [0.09, -11.92, 44.06], [0.1, -11.91, 41.62], [5.27, -10.12, 40.55], [0.09, -11.92, 37.38], [5.27, -10.13, 36.31], [5.3, -10.14, 33.87], [0.1, -11.91, 32.79], [-3.01, -2.96, 52.89], [-4.04, -4.75, 51.81], [-4.04, -4.75, 49.37], [-3.01, -2.96, 48.3], [-4.04, -4.75, 45.13], [-3.01, -2.96, 44.06], [-3.01, -2.96, 41.62], [-4.04, -4.75, 40.55], [-3.01, -2.96, 37.38], [-4.05, -4.75, 36.31], [-4.06, -4.77, 33.87], [-3.03, -2.94, 32.85], [3.2, -10.12, 52.89], [2.17, -11.92, 51.81], [2.17, -11.92, 49.37], [3.2, -10.12, 48.3], [2.16, -11.92, 45.13], [3.2, -10.13, 44.06], [3.2, -10.12, 41.62], [2.17, -11.91, 40.55], [3.2, -10.13, 37.38], [2.16, -11.92, 36.33], [2.14, -11.9, 33.91], [3.21, -10.12, 32.85]], "largest_force_eV_per_A": 0.038}, "notes_on_the_results": {"warnings": ["RbSmS₂'s bare levels, and so the dipole, are those of its partly filled plane, and may be far from a real surface's. So may the line-up, where the crystals hardly bond.", "In r²SCAN's narrower gaps the two crystals' bands overlap, so charge that passes between them may make the offsets too small."]}, "run_times": ["structure search with the learned potential PET-MAD and D3 (168 atoms): 208 s on 16 vCPUs (AMD EPYC).", "r²SCAN+rVV10 potentials and edges of a bulk crystal in our DFT code, 2 runs (4 to 8 atoms): 5 to 11 s each on 16 vCPUs (AMD EPYC).", "HSE06 band edges of a bulk crystal in our DFT code (4 atoms): 29 s on 16 vCPUs (AMD EPYC).", "HSE06 band edges of a bulk crystal in our DFT code (8 atoms): 5 s on 16 vCPUs (AMD EPYC).", "r²SCAN+rVV10 relaxation of a slab in our DFT code, 3 runs (72 to 168 atoms): 56 to 1,304 s each on 16 vCPUs (Intel Xeon).", "r²SCAN+rVV10 single point of a slab in our DFT code, 3 runs (72 to 168 atoms): 58 to 477 s each on 16 vCPUs (Intel Xeon)."]}